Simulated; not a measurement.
{"series": "The ideal strength of B20 crystals in tension along [1 1 0]", "what_changes": "the crystal", "about": "These values are gathered from the members' own records, and the series may have further members that aren't given here. A pair of members is compared in the methods that have both. The methods disagree on it if two put it in opposite orders, each by more than any stated margin, and it's otherwise too close to tell if one is within that margin. Signs are counted likewise. A percentage is null where the mean size is within the margin. Agreement between methods doesn't show that they're right.", "quantities": [{"quantity": "the peak stress, in GPa", "methods_and_checks": ["The ideal strength is the first peak of the true stress against the engineering strain, along a path that keeps the cell's periodicity and the symmetry that the load leaves. It is an upper bound for a crystal with no defects, and real ones usually fail far below it. Each functional followed its own path in VASP 6.6.1 (a patched build). On the cases calculated so far, the main method missed its check against published measurements, most of them taken from abstracts or at second hand: the limit in tension should be at least the strength of the best whiskers, nanowires and sheets, and was 2.4 times that at the median of 31 axes. But it was over 10% below in 5, mostly fcc metals along [1 1 0], whose measurements are themselves doubtful. Over all, the order was right in 84% of the pairs whose measurements differ by over 30%."], "members": [{"member": "B20 CoSi", "r2SCAN": 26.5, "PBEsol": 25.9, "RPBE": 22.8}, {"member": "B20 RhSi", "r2SCAN": 18.0, "PBEsol": 18.0, "RPBE": 13.3}], "agreement": {"margin": 0.2, "all methods": {"on_each_member's_sign": {"agree": 2, "disagree": 0}, "on_each_pair's_order": {"agree": 1, "disagree": 0}}, "PBEsol against r2SCAN": {"on_each_member's_sign": {"agree": 2, "disagree": 0}, "on_each_pair's_order": {"agree": 1, "disagree": 0}, "mean_difference": -0.3, "mean_absolute_difference_as_percent_of_the_mean_size": 1.3, "mean_absolute_difference_in_changes_between_members_as_percent_of_their_mean_size": 7.1}, "RPBE against r2SCAN": {"on_each_member's_sign": {"agree": 2, "disagree": 0}, "on_each_pair's_order": {"agree": 1, "disagree": 0}, "mean_difference": -4.2, "mean_absolute_difference_as_percent_of_the_mean_size": 18.9, "mean_absolute_difference_in_changes_between_members_as_percent_of_their_mean_size": 11.8}}}, {"quantity": "the strain at the peak, in per cent", "methods_and_checks": ["The ideal strength is the first peak of the true stress against the engineering strain, along a path that keeps the cell's periodicity and the symmetry that the load leaves. It is an upper bound for a crystal with no defects, and real ones usually fail far below it. Each functional followed its own path in VASP 6.6.1 (a patched build). On the cases calculated so far, the main method missed its check against published measurements, most of them taken from abstracts or at second hand: the limit in tension should be at least the strength of the best whiskers, nanowires and sheets, and was 2.4 times that at the median of 31 axes. But it was over 10% below in 5, mostly fcc metals along [1 1 0], whose measurements are themselves doubtful. Over all, the order was right in 84% of the pairs whose measurements differ by over 30%."], "members": [{"member": "B20 CoSi", "r2SCAN": 13.2, "PBEsol": 14.1, "RPBE": 13.5}, {"member": "B20 RhSi", "r2SCAN": 11.1, "PBEsol": 11.2, "RPBE": 8.4}], "agreement": {"margin": 2.0, "all methods": {"on_each_member's_sign": {"agree": 2, "disagree": 0}, "on_each_pair's_order": {"agree": 1, "disagree": 0}}, "PBEsol against r2SCAN": {"on_each_member's_sign": {"agree": 2, "disagree": 0}, "on_each_pair's_order": {"agree": 1, "disagree": 0}, "mean_difference": 0.5, "mean_absolute_difference_as_percent_of_the_mean_size": 4.1, "mean_absolute_difference_in_changes_between_members_as_percent_of_their_mean_size": 38.1}, "RPBE against r2SCAN": {"on_each_member's_sign": {"agree": 2, "disagree": 0}, "on_each_pair's_order": {"agree": 1, "disagree": 0}, "mean_difference": -1.2, "mean_absolute_difference_as_percent_of_the_mean_size": 12.3, "mean_absolute_difference_in_changes_between_members_as_percent_of_their_mean_size": 142.9}}}]}